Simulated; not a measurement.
{"formula": "Ba8Bi4Zr3O24", "space_group": "I4/mmm", "property": "effective masses", "method": {"name": "r²SCAN without spin–orbit coupling or phonons, as the bare bands' conductivity masses, averaged over each edge's carriers at 300 K", "program": "The DFT code and BoltzTraP2 26.3.1", "known_error": "In our tests against HSE06 with spin–orbit coupling, r²SCAN's mean masses were 8% off for the electrons of 12 semiconductors and 13% off for the holes of nine, which were mostly too light."}, "notes": ["A carrier's mass is the harmonic mean over directions.", "The distance to the next band is the least at one k-point, among the states within 0.1 eV of the edge.", "Spin–orbit coupling on its heavy atoms can change the masses markedly.", "The calculated cell is nearly 4 copies of a smaller one. That folds the bands, so the next band can be the same one, brought from another wavevector.", "The remaining notes are on the crystal's structure and ground state.", "The gap in r²SCAN is typically 20 to 30% too narrow, by our tests."], "structure": {"cell": {"a": 8.45, "c": 16.993}, "sites": [["Ba", "16m", 0.2346, 0.2346, 0.3813], ["Bi", "4c", 0, 0.5, 0], ["Bi", "4e", 0, 0, 0.244], ["Zr", "2a", 0, 0, 0], ["Zr", "4d", 0, 0.5, 0.25], ["O", "4e", 0, 0, 0.123], ["O", "4e", 0, 0, 0.3628], ["O", "8g", 0, 0.5, 0.1272], ["O", "8i", 0.2457, 0, 0], ["O", "8j", 0.2363, 0.5, 0], ["O", "16n", 0, 0.2524, 0.2459]], "relaxed_in": "r²SCAN", "starting_structure": "a guess, made by putting other elements into another crystal's structure, and relaxing or resizing it with learned potentials"}, "values": {"electron_mass_mₑ": 0.56, "electron_masses_by_direction_mₑ": {"in the ab plane": 0.45, "along c": 1.1}, "electron_density_of_states_mass_mₑ": 0.6, "effective_density_of_conduction_states_at_300_K_per_cm3": 1.2e+19, "distance_to_the_next_conduction_band_eV": 0.49, "hole_mass_mₑ": 2.6, "hole_masses_by_direction_mₑ": {"in the ab plane": 2.1, "along c": 5.8}, "hole_density_of_states_mass_mₑ": 5.2, "effective_density_of_valence_states_at_300_K_per_cm3": 2.9e+20, "distance_to_the_next_valence_band_eV": 0.0}, "ground_state": {"method": "r²SCAN", "program": "dft", "energy_above_hull_meV_per_atom": 0, "magnetic_order": "none"}, "run_times": {"this_property": ["r²SCAN single point with band energies, 5 runs (39 atoms, 16 k-points): from 11 s (bands at 18 k-points) to 2.0 min (bands at 320 k-points) on 16 vCPUs (AMD EPYC), summing to 5.7 min.", "BoltzTraP2, band interpolation and Boltzmann transport (39 atoms, 12 bands, 300 irreducible k-points): 4 s on 4 vCPUs (AMD EPYC).", "Together these used 91 vCPU-minutes."]}}